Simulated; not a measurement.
{"formula": "Gd3Bi5O12", "space_group": "I-43m", "property": "magnetic ground state among collinear orders", "method": {"name": "r²SCAN", "program": "dft", "known_error": "On compounds whose moments are Gd's in our tests, it told rightly whether a magnet has a net moment or is an antiferromagnet in 74 of 88, and gave a net moment to 14 of the 68 antiferromagnets. Its competing phases and elements may have used one too. Put on one zero, their energies agreed within 0.13 meV per atom in nine of ten, but about one magnetic run in fifty ended in another state."}, "notes": ["The moments are spins alone, and a site's is that within a sphere whose radius is about 0.4 of its atom's shortest bond.", "The values with spin–orbit coupling rest on a further run, with no atom moved and the spins started along c. All the others leave it out.", "With spin–orbit coupling a gap in r²SCAN is usually too narrow, so it needn't be nearer the real one than the gap without."], "caution": "Some of these results are doubtful; see the notes after them.", "values": {"magnetic_order": "ferrimagnetic", "kind_of_order_is_decided_in_this_method": false, "net_moment_μB_per_formula_unit": 7.0, "magnetisation_T": 0.24, "site_moments_μB": {"Gd": [6.86, -6.86]}, "with_spin_orbit": {"sizes_of_spin_moments_μB": {"Gd": 6.83}, "net_spin_moment_μB_per_formula_unit": 6.97}, "without_it_on_the_same_k_points": {"sizes_of_spin_moments_μB": {"Gd": 6.86}, "net_spin_moment_μB_per_formula_unit": 7.0}, "list_of_orders": [{"order": "spins opposed in all of the Gd–Gd pairs at 3.92 Å and none at 5.54 Å", "energy_meV_per_magnetic_atom": -0.9}, {"order": "spins opposed in 2/3 of the Gd–Gd pairs at 3.92 Å and 1/3 at 5.54 Å", "energy_meV_per_magnetic_atom": -0.6}, {"order": "the ground state's order (spins opposed in 2/3 of the Gd–Gd pairs at 3.92 Å and none at 5.54 Å)", "energy_meV_per_magnetic_atom": -0.6}, {"order": "spins opposed in half of the Gd–Gd pairs at 3.92 Å and all at 5.54 Å", "energy_meV_per_magnetic_atom": -0.4}, {"order": "parallel spins", "energy_meV_per_magnetic_atom": 0}]}, "structure": {"cell": {"a": 11.077}, "sites": [["Gd", "12d", 0.25, 0.5, 0], ["Bi", "8c", 0.24, 0.24, 0.24], ["Bi", "12e", 0.2811, 0, 0], ["O", "24g", 0.1048, 0.1048, 0.395], ["O", "24g", 0.1374, 0.1374, 0.6561]], "relaxed_in": "r²SCAN", "starting_structure": "a guess, made by putting other elements into a known structure and scaling its cell"}, "ground_state": {"method": "r²SCAN", "program": "dft", "energy_above_hull_meV_per_atom": 0}, "notes_on_the_results": {"notes": ["By their coarse meshes of k-points, the list's energies can be several meV off.", "The lowest orders that were compared lie within 1 meV per magnetic atom of each other, so in this method the crystal would order only below about 10 K, if at all, unless other pairs of spins couple more strongly.", "The magnetic order is undecided, since the lowest states are too close to rank with confidence. One of them has opposed spins and no net moment, and the values are for another. Spins are opposed in 2/3 of the Gd–Gd pairs at 3.92 Å and in none at 5.54 Å.", "No state is clearly lower than this one, of those found from eight collinear starts. The list's distances and energies, per Gd, are from rougher runs with fewer k-points, on the structure relaxed from parallel spins. With the full k-points, and relaxed only where that promised a gain, this state lies 0.6 meV per Gd below parallel spins. Relaxing this order promised next to no gain, so its structure is the one to which the parallel start relaxed. The gap depends on the order: in r²SCAN and on the same k-points, another state, with opposed spins and no net moment, has a gap that is 0.06 eV wider. The list leaves out further states, from −0.4 up.", "The ground state's band edges weren't searched for again with spin–orbit coupling, so its gap with that may be too wide.", "Without spin–orbit coupling, a wide gap in r²SCAN of an oxide of Bi is typically within about 10% of the measured edge of absorption."]}}